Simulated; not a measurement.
{"material": "Pm-3m TiIr₃(110) on Pm-3m LaAlO₃(110)", "family": "metals on semiconductors and insulators", "design": {"substrate": "LaAlO3 Pm-3m", "film": "TiIr3", "fit": 1}, "method": "One abrupt interface between two stoichiometric slabs in vacuum, at 0 K, with the film strained to the substrate. Indices are on the axes of each space group's standard setting. Each crystal was relaxed beforehand in r²SCAN+rVV10 in VASP. The learned potential PET-MAD ranked its faces and endings, and with D3 chose the arrangement, and but for magnetic metals and some other magnets set the film's thinning and inner displacements and each slab's far face, which DFT holds as they are. r²SCAN+rVV10 in our DFT code (PAW, 480 eV, dipole correction) relaxed up to 6 Å on each side of the interface, and the same atoms of each slab alone, for up to three pairs of endings. The values are those of the pair with the highest work of separation less the cost of its two cuts, which is the potential's less what the bare slabs gain in DFT. Band edges are those of the unstrained bulk crystals in HSE06, plus any spin–orbit shift from r²SCAN in VASP, lined up by the atoms' potentials in each slab's middle, and followed to the interface along any field there.", "check_against_measurements": {"summary": "The barriers were compared with published measurements on 249 pairs, whatever face was measured and with a pair's two barriers related by its measured gap, and were 0.45 eV off for electrons and 0.53 for holes (root mean square), with the largest misses on wide gaps. Their differences between two substrates under one metal beat predicting none, though for electrons only narrowly without the gaps of over 5 eV, but those between two metals on one substrate didn't: they were 0.44 eV off against 0.38, though 70% of those measured at 0.2 eV or more had the right sign. The works were compared with those of 62 pairs, mostly from liquid drops on ceramics or glass and then raised by 28% (the median by which the solid metals' calculated surface energies exceed their liquids' measured surface tensions), and were 0.76 J/m² too high on average, most of all on nitrides, SiC and diamond, and their differences were worse than predicting none (1.04 against 0.54 J/m²). The dipole is unchecked. Where two metals' barriers were calculated to differ by 0.65 eV or more, the measured difference was typically a third of that, so a ranking of metals is the calculation's, and may not hold in real contacts. The 25 electron barriers that were calculated at 0.6 eV or less, with 1.5 eV or more for holes, were 0.5 eV too low on average. About a fifth of the library was added after this comparison: most of its magnets, ordered alloys and semimetals, every crystal of over 24 atoms, and those with Pr, Nd or a noble gas. Eleven electron barriers with those metals, seven of them Cr's, were then 0.77 eV off, or 0.43 without Cr on BN, which was 2.2 eV too low. Three more were stopped unfinished.", "properties": {"electron barrier": {"bar": "missed, with an error in a change of substrate of 0.63 eV, against a bar of 0.40 and 1.31 for predicting no change", "least_change_taken_as_resolved": "0.65 eV"}, "hole barrier": {"bar": "missed, with an error in a change of substrate of 0.80 eV, against a bar of 0.40 and 1.71 for predicting no change", "least_change_taken_as_resolved": "0.8 eV"}}, "failed": {"a barrier's change between two metals on one substrate": "an error of 0.44 eV, against a bar of 0.40 and 0.38 for predicting no change", "work of separation": "an error in a change of 1.04 J/m², against a bar of 0.45 and 0.54 for predicting no change"}}, "known_limit": "Against measurements of liquid metals on crystals with a gap, this method's works of separation did worse than predicting no change. They are those of ideal, clean faces, and can be many times the measured ones, above all on diamond, SiC and nitrides.", "warnings": ["Nothing tests how far the two crystals would react in time, or whether this interface could be grown. Other faces, endings or oxygen contents can give very different values."], "caution": "Some of these results are doubtful; see the notes after them.", "substrate": {"formula": "LaAlO3", "space_group": "Pm-3m", "lattice_lengths_A": [3.775, 3.775, 3.775], "face": "(110)", "cells_in_the_ending": 1, "outer_planes_before_relaxing": "O, LaAlO at 1.3 Å, O₂ at 2.7 Å (the cut goes through a plane of O₂, and leaves it partly filled, with O)", "on_the_relaxed_bare_face": "each element's outermost atom lies at a depth of 0.0 Å for O, 0.9 Å for La and 1.1 Å for Al", "hse06_gap_eV": 4.87, "r2scan_rvv10_gap_without_spin_orbit_coupling_eV": 4.0, "spin_orbit_coupling_included": true, "bare_ionisation_energy_eV": 7.4, "bare_electron_affinity_eV": 2.53}, "film": {"formula": "TiIr3", "space_group": "Pm-3m", "lattice_lengths_A": [3.841, 3.841, 3.841], "face": "(110)", "cells_in_the_ending": 1, "outer_planes_before_relaxing": "TiIr, Ir₂ at 1.4 Å, TiIr at 2.7 Å", "on_the_relaxed_bare_face": "each element's outermost atom lies at a depth of 0.0 Å for Ir and 0.1 Å for Ti", "note": "The lattice lengths are the unstrained crystal's, and the bare levels the strained film's.", "bare_work_function_eV": 4.36}, "fit": "1 cell of TiIr₃(110) on 1 of LaAlO₃(110), with [001] along [001], in 20.2 Å² and 55 atoms; the film is strained by −1.7% and −1.7% in the plane and +1.1% along its normal", "values": {"electron_barrier_eV": 1.44, "hole_barrier_eV": 3.43, "work_of_separation_J_per_m2": 2.41, "shortest_distance_across_A": 1.87, "interface_dipole_eV": 0.4}, "standard_errors": {}, "definitions": {"electron_barrier_eV": "The substrate's conduction edge less the Fermi level.", "hole_barrier_eV": "The Fermi level less the substrate's valence edge.", "work_of_separation_J_per_m2": "The energy to part the interface into two relaxed slabs, with the film still strained.", "shortest_distance_across_A": "The shortest distance between an atom of the substrate and one of the film.", "interface_dipole_eV": "How far joining raises the film's levels against the substrate's, from where a common vacuum level puts them."}, "search": ["the learned potential PET-MAD, with D3's dispersion, relaxed 32 placings of 2 pairs of endings, and has a work of separation of 2.83 J/m² for this one", "LaAlO₃ ends, before relaxing and in one cell of its face, in O, LaAlO at 1.3 Å, O₂ at 2.7 Å (the cut goes through a plane of O₂, and leaves it partly filled, with O)", "TiIr₃ ends, before relaxing and in one cell of its face, in TiIr, Ir₂ at 1.4 Å, TiIr at 2.7 Å"], "other_endings": ["in the same DFT with TiIr₃ ending in Ir₂, TiIr at 1.4 Å, Ir₂ at 2.7 Å, which ranks 0.64 J/m² behind: electron barrier 1.25 eV, hole barrier 3.61 eV, dipole +1.00 eV and work of separation 1.76 J/m², with a bare work function of 4.78 eV for TiIr₃ and Ir–O nearest across (its joined cell's furthest atom, of O, moved 0.26 Å)"], "bonding": "shortest distance across 1.87 Å (Ti–O, the film's atom first); contacts within 1.17 times their covalent radii and 0.7 Å of both atoms' shortest: Ti–O 5.0 per nm² at 1.87 Å, Ir–La 14.9 per nm² at 3.62–4.03 Å", "structure": {"cell_A": [[3.775, 0.0, 0.0], [0.0, 5.338, 0.0], [0.0, 0.0, 46.08]], "symbols": "O La Al O O O La Al O O O La Al O O O La Al O O O La Al O O O La Al O O O La Al O O Ir Ir Ti Ir Ir Ir Ti Ir Ir Ir Ti Ir Ir Ir Ti Ir Ir Ir Ti Ir", "substrate_atoms": 35, "positions_from_the_learned_potential_A": [[1.89, 4.32, 7.06], [0.0, 5.28, 8.02], [1.89, 2.82, 8.13], [0.0, 2.53, 7.96], [1.89, 1.28, 9.27], [1.89, 3.9, 9.59], [3.77, 2.65, 10.77], [1.89, 0.0, 10.74], [0.0, 0.02, 10.74], [1.89, 4.06, 12.15], [1.89, 1.38, 12.04], [0.0, 0.0, 13.42], [1.89, 2.67, 13.42], [0.0, 2.67, 13.42], [1.89, 1.33, 14.75], [1.89, 4.0, 14.75], [0.0, 2.67, 16.09], [1.89, 0.0, 16.09], [0.0, 0.0, 16.09], [1.89, 4.0, 17.42], [1.89, 1.33, 17.42], [0.0, 0.0, 18.76], [1.89, 2.67, 18.76], [0.0, 2.67, 18.76], [1.89, 1.38, 20.16], [1.89, 4.05, 20.04], [3.77, 2.67, 21.4], [1.89, 5.32, 21.44], [0.0, 0.01, 21.45], [1.89, 3.86, 22.61], [1.89, 1.18, 22.94], [0.0, 0.03, 24.15], [1.89, 2.69, 24.03], [0.0, 2.58, 24.03], [1.89, 4.17, 25.11], [3.77, 0.02, 39.02], [3.77, 2.76, 39.02], [1.89, 4.06, 37.75], [1.89, 1.39, 37.77], [3.77, 2.72, 36.38], [3.77, 0.05, 36.38], [1.88, 1.39, 35.02], [1.89, 4.06, 35.01], [3.77, 0.05, 33.65], [3.77, 2.72, 33.66], [1.88, 4.05, 32.28], [1.88, 1.39, 32.28], [3.77, 2.72, 30.91], [3.77, 0.05, 30.9], [1.88, 1.37, 29.59], [1.88, 4.05, 29.56], [3.77, 0.05, 28.06], [3.77, 2.67, 28.18], [1.89, 3.98, 26.94], [1.88, 1.4, 26.81]], "relaxed_positions_A": [[1.89, 4.32, 7.06], [0.0, 5.28, 8.02], [1.89, 2.82, 8.13], [0.0, 2.53, 7.96], [1.89, 1.28, 9.27], [1.89, 3.9, 9.59], [3.77, 2.65, 10.77], [1.89, 0.0, 10.74], [0.0, 0.02, 10.74], [1.89, 4.06, 12.15], [1.89, 1.38, 12.04], [0.0, 0.0, 13.42], [1.89, 2.67, 13.42], [0.0, 2.67, 13.42], [1.89, 1.33, 14.75], [1.89, 4.0, 14.75], [0.0, 2.67, 16.09], [1.89, 0.0, 16.09], [0.0, 0.0, 16.09], [1.89, 4.0, 17.42], [1.89, 1.33, 17.42], [0.0, 0.0, 18.76], [1.89, 2.67, 18.76], [0.0, 2.67, 18.76], [1.89, 1.38, 20.16], [1.89, 4.06, 20.04], [3.77, 2.67, 21.42], [1.89, 5.32, 21.44], [0.0, 0.02, 21.44], [1.89, 3.88, 22.62], [1.89, 1.2, 22.94], [-0.0, 0.03, 24.14], [1.89, 2.72, 24.04], [-0.0, 2.59, 24.02], [1.89, 4.18, 25.15], [3.77, 0.02, 39.11], [3.78, 2.75, 39.11], [1.89, 4.05, 37.84], [1.89, 1.38, 37.86], [3.77, 2.72, 36.47], [3.78, 0.04, 36.48], [1.89, 1.38, 35.11], [1.89, 4.05, 35.1], [3.77, 0.05, 33.74], [3.77, 2.71, 33.75], [1.89, 4.05, 32.37], [1.89, 1.38, 32.37], [3.77, 2.71, 30.99], [3.77, 0.05, 30.98], [1.89, 1.38, 29.75], [1.89, 4.05, 29.62], [3.77, 0.07, 28.17], [3.77, 2.67, 28.24], [1.89, 3.99, 27.01], [1.89, 1.39, 26.92]], "largest_force_eV_per_A": 0.066}, "notes_on_the_results": {"warnings": ["LaAlO₃'s bare levels, and so the dipole, are those of its partly filled plane, and may be far from a real surface's. So may the line-up, where the crystals hardly bond."]}, "run_times": ["structure search with the learned potential PET-MAD and D3 (55 atoms): 153 s on 16 vCPUs (AMD EPYC).", "r²SCAN+rVV10 potentials and edges of a bulk crystal in our DFT code (5 atoms): 4 s on 16 vCPUs (AMD EPYC).", "HSE06 band edges of a bulk crystal in our DFT code (5 atoms): 5 s on 16 vCPUs (AMD EPYC).", "r²SCAN+rVV10 relaxation of a slab in our DFT code, 5 runs (20 to 55 atoms): 26 to 280 s each on 16 vCPUs (AMD EPYC, Intel Xeon).", "r²SCAN+rVV10 single point of a slab in our DFT code, 5 runs (20 to 55 atoms): 37 to 290 s each on 16 vCPUs (Intel Xeon)."]}